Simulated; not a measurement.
{"series": "Adsorption of the dimethylaminosilanes on TiN(111), with a full layer of NH in the places of the next N, beyond DFT", "what_changes": "the number of amino groups", "about": "These values are gathered from the members' own records, and the series may have further members that aren't given here. A pair of members is compared in the methods that have both. The methods disagree on it if two put it in opposite orders, each by more than any stated margin, and it's otherwise too close to tell if one is within that margin. Signs are counted likewise. A percentage is null where the mean size is within the margin. Agreement between methods doesn't show that they're right.", "quantities": [{"quantity": "adsorption energy, in eV", "methods_and_checks": ["Plane-wave PAW DFT, with one adsorbate in a periodic slab's cell. A learned potential proposed the poses, r²SCAN+rVV10 relaxed the best, and the other functionals took its lowest structure, which they relaxed again on metals and left as it was elsewhere, so another form may be lower in them. Each value is for the lowest structure found in which the adsorbate stays whole, counted from the clean slab and the free adsorbate, and is negative for binding. A member that reacted in every start, or in effect in its lowest structure, is missing. Reactions weren't searched for and no barrier was calculated, so a member with no remark on a lower product may be only metastable too. Members can also differ in their cell, as each one's coverage shows, and unlike surfaces in their slab's thickness and in how fully they're ended. The methods beyond DFT are single points on r²SCAN+rVV10's structures. The RPA takes the whole slab and PBEsol's orbitals, and rSE adds renormalised single excitations. A CCSD(T)-corrected value is RPA+rSE's on the slab, or failing that r²SCAN+rVV10's, plus CCSD(T)'s difference from it on a capped cluster."], "members": [{"member": "SiH4", "note": "1.1 per nm²; no bond to the surface; in r²SCAN+rVV10 its class is unchecked against measurements; in RPA its class is unchecked against measurements", "RPA": -0.16, "r²SCAN+rVV10": -0.21, "rev-vdW-DF2": -0.2, "vdW-DF2": -0.21}, {"member": "SiH3(NMe2)", "note": "1.1 per nm²; hydrogen-bonded; in r²SCAN+rVV10 its class is unchecked against measurements; in RPA its class is unchecked against measurements", "RPA": -0.38, "r²SCAN+rVV10": -0.48, "rev-vdW-DF2": -0.45, "vdW-DF2": -0.47}], "agreement": {"margin": 0.05, "all methods": {"on_each_member's_sign": {"agree": 2, "disagree": 0}, "on_each_pair's_order": {"agree": 1, "disagree": 0}}, "r²SCAN+rVV10 against RPA": {"on_each_member's_sign": {"agree": 2, "disagree": 0}, "on_each_pair's_order": {"agree": 1, "disagree": 0}, "mean_difference": -0.075, "mean_absolute_difference_as_percent_of_the_mean_size": 27.8, "mean_absolute_difference_in_changes_between_members_as_percent_of_their_mean_size": 22.7}, "rev-vdW-DF2 against RPA": {"on_each_member's_sign": {"agree": 2, "disagree": 0}, "on_each_pair's_order": {"agree": 1, "disagree": 0}, "mean_difference": -0.055, "mean_absolute_difference_as_percent_of_the_mean_size": 20.4, "mean_absolute_difference_in_changes_between_members_as_percent_of_their_mean_size": 13.6}, "vdW-DF2 against RPA": {"on_each_member's_sign": {"agree": 2, "disagree": 0}, "on_each_pair's_order": {"agree": 1, "disagree": 0}, "mean_difference": -0.07, "mean_absolute_difference_as_percent_of_the_mean_size": 25.9, "mean_absolute_difference_in_changes_between_members_as_percent_of_their_mean_size": 18.2}}}]}